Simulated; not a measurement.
{"material": "R-3m CuCrO₂(01-12) on Pm-3m KMgH₃(110)", "family": "junctions of semiconductors and insulators", "design": {"substrate": "KMgH3", "film": "CuCrO2", "fit": 1}, "method": "One abrupt interface between two stoichiometric slabs in vacuum, at 0 K, with the film strained to the substrate. Indices are on the axes of each space group's standard setting. Each crystal was relaxed beforehand in r²SCAN+rVV10 in VASP. The learned potential PET-MAD ranked its faces and endings, and with D3 chose the arrangement, and but for magnetic metals and some other magnets set the film's thinning and inner displacements and each slab's far face, which DFT holds as they are. r²SCAN+rVV10 in our DFT code (PAW, 480 eV, dipole correction) relaxed up to 6 Å on each side of the interface, and the same atoms of each slab alone, for up to three pairs of endings. The values are those of the pair with the highest work of separation less the cost of its two cuts, which is the potential's less what the bare slabs gain in DFT. Band edges are those of the unstrained bulk crystals in HSE06, plus any spin–orbit shift from r²SCAN in VASP, lined up by the atoms' potentials in each slab's middle, and followed to the interface along any field there.", "check_against_measurements": {"summary": "The valence offsets were compared with published measurements on 103 pairs, whatever face was measured, and the conduction offsets on 40, many of them derived from measured gaps. They were 0.91 and 0.93 eV off (root mean square). Half of the valence offsets were within 0.38 eV, but 19 missed by over 1 eV, and the worst by 3.9 eV. Sorted afterwards, those with a face that is said to be made neutral by a partly filled plane, or with a warning of a field, did no better than predicting no change, and those with a gap of over 6 eV were about 1.2 eV off. The work and the dipole are unchecked. About a fifth of the library was added after this comparison: most of its magnets, ordered alloys and semimetals, every crystal of over 24 atoms, and those with Pr, Nd or a noble gas.", "properties": {"valence offset": {"bar": "missed, with a mean error in a change of 0.92 eV, against a bar of 0.35 and 1.76 for predicting no change", "least_change_taken_as_resolved": "0.95 eV"}, "conduction offset": {"bar": "missed, with a mean error in a change of 0.70 eV, against a bar of 0.35 and 1.42 for predicting no change", "least_change_taken_as_resolved": "0.95 eV"}}}, "warnings": ["HSE06 can miss a magnet's gap by over 1 eV. It makes those of iron(III)'s and chromium(III)'s oxides too wide, and those of manganese(II)'s compounds too narrow.", "Nothing tests how far the two crystals would react in time, or whether this interface could be grown. Other faces, endings or oxygen contents can give very different values."], "caution": "Some of these results are doubtful; see the notes after them.", "substrate": {"formula": "KMgH3", "space_group": "Pm-3m", "lattice_lengths_A": [3.974, 3.974, 3.974], "face": "(110)", "cells_in_the_ending": 1, "outer_planes_before_relaxing": "H, KMgH at 1.4 Å, H₂ at 2.8 Å (the cut goes through a plane of H₂, and leaves it partly filled, with H)", "on_the_relaxed_bare_face": "each element's outermost atom lies at a depth of 0.0 Å for H, 1.0 Å for K and 1.3 Å for Mg", "hse06_gap_eV": 3.62, "r2scan_rvv10_gap_without_spin_orbit_coupling_eV": 3.22, "spin_orbit_coupling_included": false, "bare_ionisation_energy_eV": 6.0, "bare_electron_affinity_eV": 2.38}, "film": {"formula": "CuCrO2", "space_group": "R-3m", "lattice_lengths_A": [2.933, 2.933, 17.195], "face": "(01-12)", "cells_in_the_ending": 1, "outer_planes_before_relaxing": "O₂, Cu₂Cr₂ at 0.5 Å, O₂ at 1.1 Å, O₂ at 2.5 Å", "on_the_relaxed_bare_face": "each element's outermost atom lies at a depth of 0.0 Å for O, 0.6 Å for Cr and 0.6 Å for Cu", "space_group_note": "The group is that without the spins. The cell was relaxed in a magnetic order of lower symmetry.", "note": "The lattice lengths are the unstrained crystal's, and the bare levels the strained film's.", "hse06_gap_eV": 3.26, "r2scan_rvv10_gap_without_spin_orbit_coupling_eV": 1.89, "spin_orbit_coupling_included": false, "bare_ionisation_energy_eV": 5.96, "bare_electron_affinity_eV": 2.7}, "fit": "2 cells of CuCrO₂(01-12) on 3 of KMgH₃(110), with [2-1-10] along [1-10], in 67.0 Å² and 233 atoms; the film is strained by −0.4% and −4.2% in the plane and +2.2% along its normal", "values": {"valence_offset_eV": 0.85, "conduction_offset_eV": 0.49, "work_of_separation_J_per_m2": 0.91, "shortest_distance_across_A": 1.66, "interface_dipole_eV": 0.81, "alignment": "staggered (type II), with the lower conduction edge in KMgH₃ and the higher valence edge in CuCrO₂"}, "standard_errors": {}, "definitions": {"valence_offset_eV": "The film's valence edge less the substrate's.", "conduction_offset_eV": "The film's conduction edge less the substrate's.", "work_of_separation_J_per_m2": "The energy to part the interface into two relaxed slabs, with the film still strained.", "shortest_distance_across_A": "The shortest distance between an atom of the substrate and one of the film.", "interface_dipole_eV": "How far joining raises the film's levels against the substrate's, from where a common vacuum level puts them."}, "search": ["the learned potential PET-MAD, with D3's dispersion, relaxed 32 placings, and has a work of separation of 0.91 J/m² for this one", "KMgH₃ ends, before relaxing and in one cell of its face, in H, KMgH at 1.4 Å, H₂ at 2.8 Å (the cut goes through a plane of H₂, and leaves it partly filled, with H)", "CuCrO₂ ends, before relaxing and in one cell of its face, in O₂, Cu₂Cr₂ at 0.5 Å, O₂ at 1.1 Å, O₂ at 2.5 Å", "the potential has no spin, and was given Ga in place of Cr"], "other_endings": [], "bonding": "shortest distance across 1.66 Å (Cr–H, the film's atom first); contacts within 1.17 times their covalent radii and 0.7 Å of both atoms' shortest: Cr–H 3.0 per nm² at 1.66–1.78 Å, Cu–H 1.5 per nm² at 1.87 Å, O–Mg 1.5 per nm² at 2.06 Å, O–K 3.0 per nm² at 2.54–2.69 Å, Cu–Mg 1.5 per nm² at 2.99 Å, Cu–K 1.5 per nm² at 3.05 Å, Cr–K 1.5 per nm² at 3.58 Å", "magnetism": ["bulk CuCrO₂ is antiferromagnetic, with 2.8 µB on Cr, which came lowest from 4 collinear starts in VASP's r²SCAN before it was relaxed, though another nearly ties with it; longer and non-collinear orders weren't tried, and the real crystal's may differ", "in our DFT code's spheres, which differ from VASP's, its magnetic atoms nearest the interface have 2.0 to 2.3 µB on Cr, against 2.3 µB on Cr at the bare face; inside the slab they have 2.3 µB on Cr", "CuCrO₂'s cells are counted as magnetic ones, and its slab's moments needn't cancel", "CuCrO₂'s edges leave out spin–orbit coupling", "with spins started as in the bulk, the joined cell has 0.0 µB, and its parts 0.0"], "moments_of_the_structures_atoms_bohr_magnetons": [0.0, 0.0, 0.0, 0.0, 0.0, 0.0, -0.0, -0.0, 0.0, 0.0, -0.0, -0.0, 0.0, 0.0, 0.0, 0.0, -0.0, -0.0, -0.0, -0.0, -0.0, 0.0, -0.0, 0.0, -0.0, -0.0, -0.0, 0.0, 0.0, -0.0, 0.0, -0.0, -0.0, -0.0, 0.0, 0.0, 0.0, 0.0, 0.0, 0.0, 0.0, -0.0, -0.0, -0.0, 0.0, -0.0, 0.0, -0.0, 0.0, -0.0, 0.0, 0.0, 0.0, 0.0, 0.0, 0.0, 0.0, 0.0, -0.0, -0.0, 0.0, 0.0, 0.0, -0.0, 0.0, -0.0, 0.0, 0.0, 0.0, 0.02, 0.0, 0.0, 0.0, -0.0, 0.0, 0.0, 0.0, -0.0, -0.0, -0.0, -0.0, 0.0, 0.0, -0.0, -0.0, -0.0, -0.0, -0.0, 0.0, -0.0, -0.0, 0.0, -0.0, -0.0, -0.0, -0.0, -0.0, -0.0, -0.0, -0.0, -0.0, -0.0, -0.0, -0.0, -0.01, -0.0, 0.0, 0.01, 2.24, -0.01, -2.24, -0.0, 0.0, 0.01, -0.01, 0.02, 2.32, -0.02, -2.32, 0.0, -0.0, 0.01, -0.01, 0.01, 2.3, -0.01, -2.3, 0.01, -0.01, 0.01, -0.01, 0.02, 2.3, -0.02, -2.3, 0.01, -0.01, 0.01, -0.01, 0.02, 2.3, -0.02, -2.3, 0.01, -0.01, 0.01, -0.01, 0.02, 2.31, -0.02, -2.3, -0.0, 0.0, -0.0, -0.0, 0.02, 2.33, -0.02, -2.34, 0.01, -0.01, -0.01, 0.0, 0.01, 2.18, -0.01, -2.22, 0.01, 0.01, -0.0, 0.0, 0.01, 2.24, -0.01, -2.24, -0.0, 0.0, 0.01, -0.01, 0.02, 2.32, -0.02, -2.32, 0.0, -0.0, 0.01, -0.01, 0.01, 2.3, -0.01, -2.3, 0.01, -0.01, 0.01, -0.01, 0.02, 2.3, -0.02, -2.3, 0.01, -0.01, 0.01, -0.01, 0.02, 2.3, -0.02, -2.3, 0.01, -0.01, 0.01, -0.01, 0.02, 2.31, -0.02, -2.31, 0.0, 0.0, 0.0, 0.0, 0.02, 2.34, -0.02, -2.34, -0.0, -0.01, 0.0, 0.01, 0.01, 2.3, -0.01, -2.05, -0.0, -0.0], "structure": {"cell_A": [[0.0, 5.619, 0.0], [-11.921, 0.0, 0.0], [0.0, 0.0, 53.76]], "symbols": "H K Mg H H H K Mg H H H K Mg H H H K Mg H H H K Mg H H H K Mg H H H K Mg H H H K Mg H H H K Mg H H H K Mg H H H K Mg H H H K Mg H H H K Mg H H H K Mg H H H K Mg H H H K Mg H H H K Mg H H H K Mg H H H K Mg H H H K Mg H H H K Mg H H O O Cu Cr Cu Cr O O O O Cu Cr Cu Cr O O O O Cu Cr Cu Cr O O O O Cu Cr Cu Cr O O O O Cu Cr Cu Cr O O O O Cu Cr Cu Cr O O O O Cu Cr Cu Cr O O O O Cu Cr Cu Cr O O O O Cu Cr Cu Cr O O O O Cu Cr Cu Cr O O O O Cu Cr Cu Cr O O O O Cu Cr Cu Cr O O O O Cu Cr Cu Cr O O O O Cu Cr Cu Cr O O O O Cu Cr Cu Cr O O O O Cu Cr Cu Cr O O", "substrate_atoms": 105, "positions_from_the_learned_potential_A": [[-5.96, 4.11, 7.36], [-7.95, 5.52, 8.38], [-5.96, 2.91, 8.72], [-7.95, 2.63, 8.71], [-5.96, 1.32, 9.9], [-5.96, 4.16, 10.13], [-7.95, 2.78, 11.43], [-5.96, 5.61, 11.39], [-7.95, 0.01, 11.41], [-5.96, 4.21, 12.81], [-5.96, 1.4, 12.81], [-7.95, 0.0, 14.22], [-5.96, 2.81, 14.22], [-7.95, 2.81, 14.22], [-5.96, 1.4, 15.62], [-5.96, 4.21, 15.62], [-7.95, 2.81, 17.03], [-5.96, 0.0, 17.03], [-7.95, 0.0, 17.03], [-5.96, 4.21, 18.43], [-5.96, 1.4, 18.43], [-7.95, 0.0, 19.84], [-5.96, 2.81, 19.84], [-7.95, 2.81, 19.84], [-5.95, 1.41, 21.24], [-5.95, 4.22, 21.24], [-7.93, 2.82, 22.55], [-5.96, 0.0, 22.6], [-7.95, 0.01, 22.59], [-5.93, 4.24, 24.02], [-6.02, 1.35, 24.06], [-7.9, 0.02, 25.32], [-5.99, 2.84, 25.37], [-7.93, 2.84, 25.11], [-5.54, 3.87, 26.94], [-1.99, 4.11, 7.36], [-3.98, 5.52, 8.38], [-1.99, 2.91, 8.72], [-3.98, 2.63, 8.71], [-1.99, 1.32, 9.9], [-1.99, 4.16, 10.13], [-3.98, 2.78, 11.43], [-1.99, 5.61, 11.39], [-3.98, 0.01, 11.41], [-1.99, 4.21, 12.81], [-1.99, 1.4, 12.81], [-3.97, 0.0, 14.22], [-1.99, 2.81, 14.22], [-3.97, 2.81, 14.22], [-1.99, 1.4, 15.62], [-1.99, 4.21, 15.62], [-3.97, 2.81, 17.03], [-1.99, 0.0, 17.03], [-3.97, 0.0, 17.03], [-1.99, 4.21, 18.43], [-1.99, 1.4, 18.43], [-3.97, 0.0, 19.84], [-1.99, 2.81, 19.84], [-3.97, 2.81, 19.84], [-1.98, 1.42, 21.29], [-1.99, 4.21, 21.28], [-3.96, 2.8, 22.65], [-1.97, 5.62, 22.69], [-3.96, 0.02, 22.67], [-2.0, 4.21, 24.14], [-1.91, 1.35, 24.21], [-4.09, 5.62, 25.37], [-2.0, 2.81, 25.55], [-4.03, 2.5, 25.26], [-3.13, 3.95, 26.6], [-9.94, 4.11, 7.36], [-0.0, 5.52, 8.38], [-9.93, 2.91, 8.72], [-0.0, 2.63, 8.71], [-9.94, 1.32, 9.9], [-9.94, 4.16, 10.13], [-0.0, 2.78, 11.43], [-9.93, 5.61, 11.39], [-0.0, 0.01, 11.41], [-9.93, 4.21, 12.81], [-9.93, 1.4, 12.81], [0.0, 0.0, 14.22], [-9.93, 2.81, 14.22], [0.0, 2.81, 14.22], [-9.93, 1.4, 15.62], [-9.93, 4.21, 15.62], [0.0, 2.81, 17.03], [-9.93, 0.0, 17.03], [0.0, 0.0, 17.03], [-9.93, 4.21, 18.43], [-9.93, 1.4, 18.43], [0.0, 0.0, 19.84], [-9.93, 2.81, 19.84], [0.0, 2.81, 19.84], [-9.94, 1.43, 21.25], [-9.94, 4.23, 21.22], [-0.04, 2.82, 22.65], [-9.95, 0.01, 22.6], [-0.0, 0.01, 22.67], [-9.93, 4.28, 23.94], [-9.94, 1.36, 24.11], [-0.01, 0.03, 25.6], [-9.88, 2.94, 25.22], [-11.82, 2.87, 25.39], [-9.64, 4.02, 26.69], [-9.05, 3.99, 46.4], [-9.05, 1.18, 46.4], [-10.8, 3.99, 45.8], [-8.01, 5.4, 45.77], [-10.8, 1.19, 45.8], [-8.01, 2.59, 45.77], [-6.66, 1.18, 45.38], [-6.66, 3.99, 45.38], [-8.31, 2.59, 43.84], [-8.31, 5.4, 43.84], [-10.07, 2.59, 43.31], [-7.07, 3.99, 43.36], [-10.07, 5.4, 43.31], [-7.07, 1.18, 43.36], [-5.87, 5.39, 42.8], [-5.87, 2.59, 42.8], [-7.6, 1.2, 41.39], [-7.6, 4.01, 41.39], [-9.35, 1.16, 40.84], [-6.37, 2.56, 40.85], [-9.35, 3.97, 40.84], [-6.37, 5.37, 40.85], [-11.11, 1.11, 40.3], [-11.11, 3.92, 40.3], [-6.86, 5.38, 38.89], [-6.86, 2.57, 38.89], [-8.62, 5.34, 38.34], [-11.6, 3.93, 38.34], [-8.62, 2.53, 38.34], [-11.6, 1.12, 38.34], [-10.38, 5.29, 37.8], [-10.38, 2.48, 37.8], [-6.12, 3.94, 36.38], [-6.12, 1.13, 36.38], [-7.88, 3.9, 35.83], [-10.86, 2.49, 35.84], [-7.88, 1.09, 35.83], [-10.86, 5.3, 35.84], [-9.64, 3.85, 35.29], [-9.64, 1.04, 35.29], [-11.35, 5.31, 33.88], [-11.35, 2.5, 33.88], [-7.14, 2.45, 33.33], [-10.13, 1.05, 33.33], [-7.14, 5.26, 33.33], [-10.13, 3.86, 33.33], [-8.91, 2.45, 32.79], [-8.9, 5.25, 32.79], [-10.66, 3.86, 31.4], [-10.62, 1.05, 31.4], [-6.41, 1.05, 30.88], [-9.4, 5.24, 30.85], [-6.45, 3.85, 30.81], [-9.43, 2.47, 30.83], [-8.17, 1.05, 30.4], [-8.21, 3.83, 30.27], [-9.94, 2.41, 28.87], [-9.89, 5.29, 28.93], [-11.72, 2.37, 28.31], [-8.74, 3.84, 28.19], [-11.7, 5.29, 28.65], [-8.53, 1.04, 28.52], [-7.55, 5.27, 27.8], [-7.57, 2.4, 27.72], [-3.09, 1.18, 46.4], [-3.09, 3.99, 46.4], [-4.84, 1.18, 45.8], [-2.05, 2.59, 45.77], [-4.84, 4.0, 45.8], [-2.05, 5.4, 45.77], [-0.7, 3.99, 45.38], [-0.7, 1.18, 45.38], [-2.35, 5.4, 43.84], [-2.35, 2.59, 43.84], [-4.11, 5.4, 43.31], [-1.11, 1.18, 43.36], [-4.11, 2.59, 43.31], [-1.11, 3.99, 43.36], [-11.83, 2.58, 42.8], [-11.83, 5.39, 42.8], [-1.64, 4.01, 41.39], [-1.64, 1.2, 41.39], [-3.39, 3.97, 40.84], [-0.41, 5.37, 40.85], [-3.39, 1.16, 40.84], [-0.41, 2.56, 40.85], [-5.15, 3.92, 40.3], [-5.15, 1.11, 40.3], [-0.9, 2.57, 38.89], [-0.9, 5.38, 38.89], [-2.66, 2.53, 38.34], [-5.64, 1.12, 38.34], [-2.66, 5.34, 38.34], [-5.64, 3.93, 38.34], [-4.42, 2.48, 37.8], [-4.42, 5.29, 37.8], [-0.16, 1.13, 36.38], [-0.16, 3.94, 36.38], [-1.92, 1.09, 35.83], [-4.9, 5.3, 35.84], [-1.92, 3.9, 35.83], [-4.9, 2.49, 35.84], [-3.68, 1.04, 35.29], [-3.68, 3.85, 35.29], [-5.39, 2.5, 33.88], [-5.39, 5.31, 33.88], [-1.18, 5.26, 33.33], [-4.17, 3.86, 33.33], [-1.18, 2.45, 33.33], [-4.17, 1.05, 33.33], [-2.95, 5.25, 32.76], [-2.95, 2.46, 32.77], [-4.65, 1.05, 31.37], [-4.69, 3.86, 31.35], [-0.49, 3.86, 30.82], [-3.48, 2.47, 30.79], [-0.46, 1.05, 30.9], [-3.47, 5.25, 30.79], [-2.24, 3.85, 30.23], [-2.21, 1.06, 30.35], [-3.92, 5.31, 28.8], [-3.9, 2.42, 28.8], [-5.73, 5.19, 28.26], [-2.53, 1.04, 28.47], [-5.7, 2.58, 28.12], [-2.71, 3.87, 28.18], [-1.52, 2.36, 27.55], [-1.44, 5.26, 27.85]], "relaxed_positions_A": [[-5.96, 4.11, 7.36], [-7.95, 5.52, 8.38], [-5.96, 2.91, 8.72], [-7.95, 2.63, 8.71], [-5.96, 1.32, 9.9], [-5.96, 4.16, 10.13], [-7.95, 2.78, 11.43], [-5.96, 5.61, 11.39], [-7.95, 0.01, 11.41], [-5.96, 4.21, 12.81], [-5.96, 1.4, 12.81], [-7.95, 0.0, 14.22], [-5.96, 2.81, 14.22], [-7.95, 2.81, 14.22], [-5.96, 1.4, 15.62], [-5.96, 4.21, 15.62], [-7.95, 2.81, 17.03], [-5.96, 0.0, 17.03], [-7.95, 0.0, 17.03], [-5.96, 4.21, 18.43], [-5.96, 1.4, 18.43], [-7.95, 0.0, 19.84], [-5.96, 2.81, 19.84], [-7.95, 2.81, 19.84], [-5.94, 1.41, 21.23], [-5.95, 4.23, 21.2], [-7.9, 2.81, 22.56], [-5.95, -0.0, 22.6], [-7.94, 0.01, 22.58], [-5.91, 4.19, 23.93], [-5.99, 1.34, 24.06], [-7.79, -0.05, 25.37], [-5.97, 2.86, 25.43], [-7.9, 2.79, 25.1], [-5.61, 4.15, 26.69], [-1.99, 4.11, 7.36], [-3.98, 5.52, 8.38], [-1.99, 2.91, 8.72], [-3.98, 2.63, 8.71], [-1.99, 1.32, 9.9], [-1.99, 4.16, 10.13], [-3.98, 2.78, 11.43], [-1.99, 5.61, 11.39], [-3.98, 0.01, 11.41], [-1.99, 4.21, 12.81], [-1.99, 1.4, 12.81], [-3.97, 0.0, 14.22], [-1.99, 2.81, 14.22], [-3.97, 2.81, 14.22], [-1.99, 1.4, 15.62], [-1.99, 4.21, 15.62], [-3.97, 2.81, 17.03], [-1.99, 0.0, 17.03], [-3.97, 0.0, 17.03], [-1.99, 4.21, 18.43], [-1.99, 1.4, 18.43], [-3.97, 0.0, 19.84], [-1.99, 2.81, 19.84], [-3.97, 2.81, 19.84], [-1.97, 1.41, 21.28], [-1.97, 4.21, 21.27], [-3.94, 2.79, 22.67], [-1.95, 5.62, 22.7], [-3.93, 0.01, 22.64], [-1.97, 4.21, 24.16], [-1.87, 1.35, 24.21], [-4.04, 5.56, 25.32], [-1.97, 2.82, 25.61], [-4.01, 2.44, 25.32], [-3.12, 3.93, 26.67], [-9.94, 4.11, 7.36], [-0.0, 5.52, 8.38], [-9.93, 2.91, 8.72], [-0.0, 2.63, 8.71], [-9.94, 1.32, 9.9], [-9.94, 4.16, 10.13], [-0.0, 2.78, 11.43], [-9.93, 5.61, 11.39], [-0.0, 0.01, 11.41], [-9.93, 4.21, 12.81], [-9.93, 1.4, 12.81], [0.0, 0.0, 14.22], [-9.93, 2.81, 14.22], [0.0, 2.81, 14.22], [-9.93, 1.4, 15.62], [-9.93, 4.21, 15.62], [0.0, 2.81, 17.03], [-9.93, 0.0, 17.03], [0.0, 0.0, 17.03], [-9.93, 4.21, 18.43], [-9.93, 1.4, 18.43], [0.0, 0.0, 19.84], [-9.93, 2.81, 19.84], [0.0, 2.81, 19.84], [-9.94, 1.43, 21.26], [-9.94, 4.23, 21.22], [-0.02, 2.81, 22.68], [-9.93, 0.01, 22.62], [0.02, 0.0, 22.66], [-9.91, 4.26, 23.95], [-9.92, 1.33, 24.16], [0.03, 0.01, 25.59], [-9.82, 2.92, 25.26], [-11.78, 2.87, 25.41], [-9.57, 4.02, 26.73], [-9.1, 4.03, 46.39], [-9.1, 1.22, 46.39], [-10.85, 4.03, 45.79], [-8.06, 5.43, 45.76], [-10.86, 1.22, 45.79], [-8.06, 2.62, 45.76], [-6.71, 1.22, 45.37], [-6.71, 4.03, 45.37], [-8.37, 2.62, 43.83], [-8.36, 5.43, 43.83], [-10.13, 2.63, 43.3], [-7.12, 4.03, 43.35], [-10.13, 5.43, 43.3], [-7.12, 1.22, 43.35], [-5.93, 5.43, 42.79], [-5.93, 2.62, 42.79], [-7.65, 1.24, 41.38], [-7.65, 4.05, 41.38], [-9.41, 1.19, 40.84], [-6.43, 2.6, 40.84], [-9.41, 4.0, 40.84], [-6.43, 5.41, 40.84], [-11.17, 1.15, 40.29], [-11.17, 3.96, 40.29], [-6.91, 5.42, 38.88], [-6.91, 2.61, 38.88], [-8.67, 5.37, 38.33], [-11.65, 3.97, 38.33], [-8.67, 2.56, 38.33], [-11.65, 1.16, 38.33], [-10.43, 5.32, 37.79], [-10.43, 2.52, 37.79], [-6.18, 3.98, 36.37], [-6.18, 1.17, 36.37], [-7.94, 3.93, 35.82], [-10.92, 2.53, 35.83], [-7.94, 1.12, 35.82], [-10.92, 5.34, 35.83], [-9.69, 3.88, 35.28], [-9.69, 1.07, 35.28], [-11.4, 5.34, 33.87], [-11.4, 2.53, 33.87], [-7.2, 2.49, 33.32], [-10.18, 1.08, 33.32], [-7.2, 5.3, 33.32], [-10.18, 3.89, 33.32], [-8.93, 2.5, 32.75], [-8.93, 5.3, 32.76], [-10.7, 3.87, 31.42], [-10.68, 1.05, 31.42], [-6.44, 1.06, 30.81], [-9.44, 5.25, 30.85], [-6.46, 3.86, 30.8], [-9.46, 2.48, 30.85], [-8.21, 1.07, 30.35], [-8.21, 3.85, 30.24], [-10.0, 2.42, 28.92], [-9.95, 5.25, 28.96], [-11.75, 2.39, 28.37], [-8.74, 3.83, 28.3], [-11.74, 5.24, 28.62], [-8.62, 1.04, 28.5], [-7.55, 5.28, 27.88], [-7.51, 2.38, 27.76], [-3.14, 1.22, 46.39], [-3.14, 4.03, 46.39], [-4.89, 1.22, 45.79], [-2.1, 2.62, 45.76], [-4.9, 4.03, 45.79], [-2.1, 5.43, 45.76], [-0.75, 4.03, 45.37], [-0.75, 1.22, 45.37], [-2.4, 5.43, 43.83], [-2.4, 2.62, 43.83], [-4.17, 5.44, 43.3], [-1.16, 1.22, 43.35], [-4.17, 2.62, 43.3], [-1.16, 4.03, 43.35], [-11.89, 2.62, 42.79], [-11.89, 5.43, 42.79], [-1.69, 4.05, 41.38], [-1.69, 1.24, 41.38], [-3.45, 4.0, 40.84], [-0.47, 5.41, 40.84], [-3.45, 1.19, 40.84], [-0.47, 2.6, 40.84], [-5.21, 3.96, 40.29], [-5.21, 1.15, 40.29], [-0.95, 2.61, 38.88], [-0.95, 5.42, 38.88], [-2.71, 2.56, 38.33], [-5.69, 1.16, 38.33], [-2.71, 5.37, 38.33], [-5.69, 3.97, 38.33], [-4.47, 2.52, 37.79], [-4.47, 5.32, 37.79], [-0.22, 1.17, 36.37], [-0.22, 3.98, 36.37], [-1.97, 1.12, 35.82], [-4.96, 5.34, 35.83], [-1.97, 3.93, 35.82], [-4.96, 2.53, 35.83], [-3.73, 1.07, 35.28], [-3.73, 3.88, 35.28], [-5.44, 2.53, 33.87], [-5.44, 5.34, 33.87], [-1.24, 5.3, 33.32], [-4.22, 3.89, 33.32], [-1.24, 2.49, 33.32], [-4.22, 1.08, 33.32], [-2.97, 5.3, 32.74], [-2.97, 2.49, 32.74], [-4.71, 1.05, 31.4], [-4.73, 3.87, 31.4], [-0.52, 3.86, 30.85], [-3.49, 2.48, 30.81], [-0.49, 1.06, 30.83], [-3.49, 5.26, 30.81], [-2.23, 3.85, 30.26], [-2.24, 1.07, 30.29], [-3.95, 5.24, 28.87], [-3.96, 2.42, 28.86], [-5.73, 5.14, 28.27], [-2.63, 1.02, 28.43], [-5.76, 2.41, 28.38], [-2.69, 3.84, 28.26], [-1.53, 2.37, 27.58], [-1.45, 5.27, 27.81]], "largest_force_eV_per_A": 0.078}, "notes_on_the_results": {"warnings": ["KMgH₃'s bare levels, and so the dipole, are those of its partly filled plane, and may be far from a real surface's. So may the line-up, where the crystals hardly bond."]}, "run_times": ["structure search with the learned potential PET-MAD and D3 (233 atoms): 457 s on 16 vCPUs (AMD EPYC).", "r²SCAN+rVV10 potentials and edges of a bulk crystal in our DFT code, 2 runs (5 to 8 atoms): 7 to 12 s each on 16 vCPUs (AMD EPYC).", "HSE06 band edges of a bulk crystal in our DFT code, 2 runs (5 to 8 atoms): 4 to 13 s each on 16 vCPUs (AMD EPYC, Intel Xeon).", "r²SCAN+rVV10 relaxation of a slab in our DFT code, 3 runs (105 to 233 atoms): 56 to 3,654 s each on 16 vCPUs (AMD EPYC).", "r²SCAN+rVV10 single point of a slab in our DFT code, 3 runs (105 to 233 atoms): 42 to 993 s each on 16 vCPUs (AMD EPYC, Intel Xeon)."]}